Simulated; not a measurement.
{"formula": "Cu11P3", "space_group": "Amm2", "property": "plasma frequency and Fermi velocity", "method": {"name": "r²SCAN", "program": "The DFT code and BoltzTraP2 26.3.1", "known_error": "In our tests on 28 metals, its plasma frequencies missed the measured ones by 13% in the median and were mostly too high, most of all in the magnets Fe and FeSn, at 1.7 and 2.6 times the measured."}, "notes": ["BoltzTraP2 interpolated the bands from 572 irreducible k-points. The sums over the Fermi surface are at 300 K, without spin–orbit coupling. The plasma frequency is Drude's, unscreened. All electrons are taken to have one mean free path λ, which isn't calculated. Correlations that make electrons heavier are left out."], "structure": {"cell": {"a": 4.086, "b": 17.917, "c": 4.499}, "sites": [["Cu", "2a", 0, 0, 0], ["Cu", "4d", 0, 0.0713, 0.4916], ["Cu", "4d", 0, 0.2143, 0.4589], ["Cu", "4e", 0.5, 0.071, 0.7963], ["Cu", "4e", 0.5, 0.1435, 0.2853], ["Cu", "4e", 0.5, 0.2117, 0.7973], ["P", "2b", 0.5, 0, 0.3294], ["P", "4d", 0, 0.1457, 0.9549]], "relaxed_in": "r²SCAN", "starting_structure": "a guess, made by putting other elements into another crystal's structure, and relaxing or resizing it with learned potentials"}, "values": {"plasma_frequency_eV": 3.78, "rms_fermi_velocity_1e5_m_per_s": 6.43, "resistivity_times_mean_free_path_1e-16_ohm_m2": 23.3, "lowest_plasma_frequency_eV": 2.32, "highest_plasma_frequency_eV": 4.99, "resistivity_times_mean_free_path_along_best_axis_1e-16_ohm_m2": 14.8, "resistivity_times_mean_free_path_along_worst_axis_1e-16_ohm_m2": 51.1}, "ground_state": {"method": "r²SCAN", "program": "dft", "energy_above_hull_meV_per_atom": 94, "magnetic_order": "none"}, "notes_on_the_results": {"notes": ["The plasma frequency is 4.99 eV along a, 3.57 along c and 2.32 along b, with a root mean square of 3.78. On their own k-mesh, these sums have 0.16 states per eV and atom at the Fermi level.", "The resistivity times λ is 14.8 × 10⁻¹⁶ Ω m² along a, 23.9 along c and 51.1 along b, with a harmonic mean of 23.3."]}, "run_times": {"this_property": ["r²SCAN single point with band energies, 5 runs (14 atoms, 270 k-points): from 19 s (bands at 320 k-points) to 69 s (bands at 572 k-points) on 16 vCPUs, summing to 3.2 min.", "BoltzTraP2, band interpolation and Boltzmann transport, 3 runs (14 atoms): from 5 s (7 bands, 88 irreducible k-points) to 6 s (6 bands, 572 irreducible k-points) on 4 vCPUs (AMD EPYC), summing to 17 s.", "Together these used 53 vCPU-minutes."]}}